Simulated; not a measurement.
{"formula": "Na5BaTaP4", "space_group": "Cc", "property": "Bader charges", "method": {"name": "r²SCAN+rVV10, with Bader's analysis of the density", "program": "our DFT code", "known_error": "In our tests on over 100 crystals, our DFT code's and VASP's mean charges of an element differed by 0.01 e in the median, and by about 0.3 e at most, in perchlorates, where our DFT code's match a calculation with all the electrons."}, "notes": ["A Bader charge is not an oxidation state: in a salt it's usually smaller, and in an alloy it also counts how the atoms share the space.", "Our own script averages the atoms' charges, and gives any maximum of the density on a bond between two like atoms of a non-metal or metalloid to those atoms.", "The values leave out spin–orbit coupling.", "The remaining notes are on the crystal's structure and ground state.", "The gap in r²SCAN+rVV10 is typically 20 to 30% too narrow, by our tests."], "values": {"mean_charges_e": {"Na": 0.82, "Ba": 1.28, "Ta": 1.5, "P": -1.73}, "mean_basin_volumes_Å3": {"Na": 10.9, "Ba": 27.8, "Ta": 16.3, "P": 45.5}}, "structure": {"cell": {"a": 9.385, "b": 16.021, "c": 7.536, "beta": 90.95}, "sites": [["Na", "4a", 0, 0.0303, 0], ["Na", "4a", 0.0152, 0.3628, 0.6571], ["Na", "4a", 0.2295, 0.4321, 0.1684], ["Na", "4a", 0.2907, 0.0701, 0.6555], ["Na", "4a", 0.3045, 0.2705, 0.4906], ["Ba", "4a", 0.2066, 0.2324, 0.9868], ["Ta", "4a", 0.0122, 0.1637, 0.3851], ["P", "4a", 0.0109, 0.3077, 0.2865], ["P", "4a", 0.2218, 0.0946, 0.2892], ["P", "4a", 0.3011, 0.404, 0.7765], ["P", "4a", 0.4989, 0.3365, 0.2001]], "relaxed_in": "r²SCAN+rVV10", "starting_structure": "a guess, made by putting other elements into another crystal's structure, and relaxing or resizing it with learned potentials"}, "ground_state": {"method": "r²SCAN+rVV10", "program": "our DFT code", "energy_above_hull_meV_per_atom": 21, "magnetic_order": "none"}, "run_times": {"this_property": ["Our DFT code, r²SCAN+rVV10 single point with Bader charges (22 atoms, 80 k-points): 30 s on 16 vCPUs (Intel Xeon)."]}}